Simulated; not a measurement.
{"property": "nucleation of a metal on a surface: a small cluster, flat against heaped", "metal": "Bi", "atoms": 6, "substrate": "β-Si₃N₄(10-10) with 4.5 NH₂ and 4.5 NH per nm²", "series": ["Bi clusters on β-Si₃N₄(10-10) with 4.5 NH₂ and 4.5 NH per nm², by the number of atoms", "Clusters of 6 atoms on β-Si₃N₄(10-10) with 4.5 NH₂ and 4.5 NH per nm², by the metal", "Clusters of 6 Bi atoms, by the substrate"], "slab": "The slab was cut from the bulk crystal, with six planes of Si. Its lowest layers are held at the bulk's places, and their cut bonds are capped with H. Its top was annealed with the learned potential PET-MAD-S 1.6, and r²SCAN+rVV10 then chose among several forms. Its cell has 120 atoms.", "method": "Plane-wave PAW DFT, with a dipole correction, a 2×2 k-mesh and 0.03 eV of Gaussian smearing, from which the energies are extrapolated to none. r²SCAN+rVV10 (cutoff 510 eV) chose the structures. PBEsol (510 eV) and rev-vdW-DF2 (510 eV) relaxed those again wherever they give a value, with no wider search. All are on r²SCAN+rVV10's lattice. HSE06+D3(BJ) (510 eV) gives single points on r²SCAN+rVV10's structures. In the DFT code each final energy had a search for lower electronic states with collinear spins, which doesn't try every magnetic order. There is no spin–orbit, zero-point or thermal term, and no vibrations were calculated. The free atom is in each method's lowest state, which needn't be the real atom's.", "search": "The learned potentials PET-MAD-S v1.6.0 and PET-OMat-S v1.0.0 (with D3) and a third one relaxed 546 random, grown and altered starts, and any that split or came within 4.3 Å of its periodic image was dropped. r²SCAN+rVV10 at 450 eV on a 1×1 k-mesh shifted off Γ began to relax 17 of their low structures, and went on with 8, of which 3 had the full settings. A potential also chose some of the relaxations' steps, but every structure here ends on DFT's own forces (at most 0.06 eV/Å, or 0.08 in the other relaxed methods).", "definitions": "A cluster is heaped if an atom sits on top of others, or stands over 1.2 Å above one and clearly further from the slab, so an upright one counts. Any other is called flat, and can be tilted, puckered or even three-dimensional. Either may be a saddle. One under which a bond of the slab has parted counts apart, as reacted. Reactions, alloying and defects weren't searched for. But for their difference, the energies are of the lower of flat and heaped, and a positive binding is a gain.", "known_errors": "This method missed our own marks against measurements. In r²SCAN+rVV10, dimers' binding on metals had a median error of 47% (0.09 eV; always guessing the measured median gives 34%), too strong in 6 of 14, with the right sign in 10 of 11 changes over 0.1 eV. Lone atoms' binding, nearly all on metals, had a median error of 26% (0.53 eV; always guessing the measured median gives 15%), too strong in 21 of 26, with the right sign in 48 of 62 changes over 0.1 eV. Whether the flat cluster of six is the lower gave the observed wetting in 50 of 59 pairs, and wrongly said 'wets' in 9 and 'does not wet' in 0, while guessing that metals alone are wetted gets 50. No nitride, silica or passivated face was among these. A search of twice the effort from another seed, on 25 random pairs of this sort, ended over 0.1 eV lower for 8 of 129 structures and as much higher for 1 (by at most 1.2 eV, or 11% of that one's binding against free atoms). It found 6 forms that the first hadn't, and missed 3. With a denser mesh (and a metal one layer thicker) or a wider sheet, the binding per atom of 12 clusters of four against free atoms moved by at most 0.09 eV (2%). Heaped less flat moved by at most 0.11 eV (10% of its mean size), but for one case whose new search missed the lowest heap, by 2.0 eV.", "energies_eV": {"heaped less flat, for the whole cluster (positive if flat is lower)": {"r²SCAN+rVV10": -1.8, "PBEsol": -1.98, "rev-vdW-DF2": -1.69, "HSE06+D3(BJ)": -1.73}, "binding per atom, against lone adatoms": {"r²SCAN+rVV10": 1.78, "PBEsol": 2.29, "rev-vdW-DF2": 2.02, "HSE06+D3(BJ)": 1.81}, "binding of the last atom, against a lone adatom": {"r²SCAN+rVV10": 2.19, "PBEsol": 2.86, "rev-vdW-DF2": 2.51}, "binding per atom, against free atoms": {"r²SCAN+rVV10": 2.1, "PBEsol": 2.43, "rev-vdW-DF2": 2.36, "HSE06+D3(BJ)": 2.31}, "binding against two clusters, of 4 and 2 atoms": {"r²SCAN+rVV10": 0.93, "PBEsol": 1.07, "rev-vdW-DF2": 0.81, "HSE06+D3(BJ)": 0.88}, "binding against two clusters, of 3 and 3 atoms": {"r²SCAN+rVV10": 1.54, "PBEsol": 1.81, "rev-vdW-DF2": 1.59}}, "agreement_on_the_sign": {"heaped less flat, for the whole cluster (positive if flat is lower)": "all 4 methods agree", "binding per atom, against lone adatoms": "all 4 methods agree"}, "structures_in_r²SCAN+rVV10": {"surface_cell_ang": [[11.56, 0.0], [-1.57, 11.45]], "flat": {"shape": "planar", "raised_atoms": 0, "distances_between_neighbours_ang": [2.89, 2.89, 2.9, 2.91, 2.99, 2.99, 3.4], "each_atom's_nearest_in_the_slab_ang": ["H 2.97", "H 2.84, H 3.24", "N 2.59, H 2.71, H 2.94", "H 2.91, H 3.14", "N 2.59, H 2.77, H 2.90, H 2.91", "H 2.87, H 3.04"], "heights_over_the_clean_slab's_highest_atom_but_H_ang": [1.64, 1.54, 2.07, 1.58, 2.08, 1.56], "largest_move_of_a_slab_atom_but_H_ang": 0.25, "bader_charge_e": -0.01, "atoms'_Hirshfeld_moments_muB": [0.5, 0.4, -0.1, -0.5, 0.1, -0.4], "moment_of_the_cell_muB": 0.0, "highest_filled_and_lowest_empty_level_on_the_mesh_from_the_vacuum_eV": [-4.33, -3.22], "binding_within_the_cluster_lifted_off_and_frozen_eV": 8.98, "binding_of_that_frozen_cluster_to_the_slab_eV": 1.82, "distance_to_its_periodic_image_ang": 5.4, "atoms_from_its_middle_ang": ["Bi -3.98 2.57 -0.10", "Bi -1.96 0.37 -0.21", "Bi -1.18 3.12 0.33", "Bi 3.09 -3.56 -0.16", "Bi 3.34 -0.72 0.33", "Bi 0.68 -1.77 -0.18"], "nearest_slab_atoms_ang": ["N 4.16 0.68 -1.68", "N -0.29 4.47 -1.70", "H -1.10 5.11 -1.50", "H 3.49 1.42 -1.42", "H -1.70 0.39 -3.04", "H 0.46 -1.49 -3.03", "H 5.39 -1.81 -1.40", "H 5.08 0.93 -1.31", "H 2.61 -3.36 -3.02", "H 0.53 4.91 -1.27", "H -3.79 2.22 -3.05", "H -0.29 -4.45 -1.26", "H 1.08 1.94 -1.40", "H -4.80 -0.89 -1.11", "H -2.27 -2.90 -1.22"]}, "heaped": {"shape": "three-dimensional", "raised_atoms": 2, "distances_between_neighbours_ang": [3.0, 3.01, 3.01, 3.02, 3.04, 3.04, 3.05, 3.05, 3.06], "each_atom's_nearest_in_the_slab_ang": ["H 4.64", "H 3.10, H 3.12, H 3.43, H 3.46, H 3.48, N 3.52", "H 3.14", "H 3.04, H 3.14, H 3.21, H 3.33, N 3.44", "H 4.40", "H 3.05"], "heights_over_the_clean_slab's_highest_atom_but_H_ang": [4.12, 1.18, 3.22, 1.14, 4.08, 3.26], "largest_move_of_a_slab_atom_but_H_ang": 0.03, "bader_charge_e": 0.08, "atoms'_Hirshfeld_moments_muB": [0.0, 0.0, 0.0, 0.0, 0.0, 0.0], "moment_of_the_cell_muB": 0.0, "highest_filled_and_lowest_empty_level_on_the_mesh_from_the_vacuum_eV": [-4.84, -3.26], "binding_within_the_cluster_lifted_off_and_frozen_eV": 11.56, "binding_of_that_frozen_cluster_to_the_slab_eV": 1.04, "distance_to_its_periodic_image_ang": 7.4, "atoms_from_its_middle_ang": ["Bi -0.51 1.85 1.29", "Bi -0.95 1.35 -1.65", "Bi 0.23 -2.29 0.39", "Bi 1.51 -0.48 -1.69", "Bi 1.94 0.03 1.24", "Bi -2.22 -0.46 0.43"], "nearest_slab_atoms_ang": ["H 1.98 -1.86 -4.36", "H -3.47 -0.95 -2.31", "H -0.20 0.04 -4.36", "H -2.57 2.08 -4.22", "H -1.24 -2.83 -2.33", "H 4.33 0.69 -2.39", "H 2.13 2.71 -2.43", "H -0.07 4.57 -2.45", "N 3.01 2.39 -2.83", "N 1.50 -1.33 -5.08", "N -0.68 0.57 -5.08"]}}, "states_in_HSE06+D3(BJ)": {"flat": {"moment_of_the_cell_muB": 0.0, "highest_filled_and_lowest_empty_level_on_the_mesh_from_the_vacuum_eV": [-4.44, -3.09]}, "heaped": {"moment_of_the_cell_muB": 0.0, "highest_filled_and_lowest_empty_level_on_the_mesh_from_the_vacuum_eV": [-5.02, -3.08]}, "clean slab": {"band_edges_from_the_vacuum_on_a_2x2_mesh_through_Gamma_eV": [-5.44, -0.76]}, "D3's_part_of_heaped_less_flat_which_can_jump_with_coordination_eV": 0.63}, "lone_adatom": {"binding_against_the_free_atom_eV": {"r²SCAN+rVV10": 0.32, "PBEsol": 0.15, "rev-vdW-DF2": 0.34, "HSE06+D3(BJ)": 0.5}, "in_r²SCAN+rVV10": {"each_atom's_nearest_in_the_slab_ang": ["H 3.07, H 3.14, H 3.39, H 3.45"], "heights_over_the_clean_slab's_highest_atom_but_H_ang": [1.25], "largest_move_of_a_slab_atom_but_H_ang": 0.01, "bader_charge_e": 0.03, "atoms'_Hirshfeld_moments_muB": [2.7], "moment_of_the_cell_muB": 3.0, "highest_filled_and_lowest_empty_level_on_the_mesh_from_the_vacuum_eV": [-4.88, -2.83]}}, "free_atom's_unpaired_electrons": {"r²SCAN+rVV10": 3.0, "PBEsol": 3.0, "rev-vdW-DF2": 3.0, "HSE06+D3(BJ)": 3.0}, "clean_slab_in_r²SCAN+rVV10": {"band_edges_from_the_vacuum_on_a_2x2_mesh_through_Gamma_eV": [-4.8, -0.71]}, "other_runs": "Those of the lone adatom, the clean slab and the other references are in this pair's record of two atoms, and each smaller cluster's in its own.", "run_times": ["relaxations with a learned potential, and not DFT, 4 runs (126 atoms): 3 to 50 s each on one shared H100.", "search for a cluster's structures on the learned potential PET-MAD-S v1.6.0 (126 atoms): 1,451 s on 8 vCPUs (AMD EPYC).", "search for a cluster's structures on the learned potential PET-OMat-S v1.0.0 (126 atoms): 1,002 s on 8 vCPUs (AMD EPYC).", "r²SCAN+rVV10 points of a first look at a cluster (first steps chosen on PET-MAD-S v1.6.0, corrected to them), in the DFT code, 8 runs (126 atoms): 20 to 33 s each on one H100.", "r²SCAN+rVV10 points of a first look at a cluster (first steps chosen on PET-OMat-S v1.0.0, corrected to them), in the DFT code, 3 runs (126 atoms): 18 to 21 s each on one H100.", "r²SCAN+rVV10 points of a first look at a cluster, in the DFT code, 6 runs (126 atoms): 11 to 19 s each on one H100.", "r²SCAN+rVV10 points that relax a cluster (first steps chosen on PET-OMat-S v1.0.0, corrected to them), in the DFT code (126 atoms): 22 s on one H100.", "r²SCAN+rVV10 points that relax a cluster (first steps chosen on PET-MAD-S v1.6.0, corrected to them), in the DFT code, 5 runs (126 atoms): 16 to 130 s each on one H100.", "r²SCAN+rVV10 points that relax a cluster, in the DFT code, 2 runs (126 atoms): 11 s each on one H100.", "r²SCAN+rVV10 points that relax a cluster, with the search for lower states (first steps chosen on PET-MAD-S v1.6.0, corrected to them), in the DFT code, 3 runs (126 atoms): 28 to 52 s each on one H100.", "PBEsol points that relax a cluster, with the search for lower states (first steps chosen on PET-MAD-S v1.6.0, corrected to them), in the DFT code, 2 runs (126 atoms): 31 to 48 s each on one H100.", "rev-vdW-DF2 points that relax a cluster, with the search for lower states (first steps chosen on PET-MAD-S v1.6.0, corrected to them), in the DFT code, 2 runs (126 atoms): 23 to 46 s each on one H100.", "HSE06+D3(BJ) single point of a cluster on its slab, with the search for lower states, in the DFT code, 2 runs (126 atoms): 40 to 67 s each on one H100.", "r²SCAN+rVV10 single points of a cluster lifted off its slab, with the search for lower states, in the DFT code, 2 runs (6 atoms): 11 to 14 s each on one H100."]}